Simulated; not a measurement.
{"material": "Fm-3m MgS(100) on I4₁/a SrMoO₄(001)", "family": "junctions of semiconductors and insulators", "design": {"substrate": "SrMoO4", "film": "MgS", "fit": 1}, "method": "One abrupt interface between two stoichiometric slabs in vacuum, at 0 K, with the film strained to the substrate. Indices are on the axes of each space group's standard setting. Each crystal was relaxed beforehand in r²SCAN+rVV10 in VASP. The learned potential PET-MAD ranked its faces and endings, and with D3 chose the arrangement, and but for magnetic metals and some other magnets set the film's thinning and inner displacements and each slab's far face, which DFT holds as they are. r²SCAN+rVV10 in our DFT code (PAW, 480 eV, dipole correction) relaxed up to 6 Å on each side of the interface, and the same atoms of each slab alone, for up to three pairs of endings. The values are those of the pair with the highest work of separation less the cost of its two cuts, which is the potential's less what the bare slabs gain in DFT. Band edges are those of the unstrained bulk crystals in HSE06, plus any spin–orbit shift from r²SCAN in VASP, lined up by the atoms' potentials in each slab's middle, and followed to the interface along any field there.", "check_against_measurements": {"summary": "The valence offsets were compared with published measurements on 103 pairs, whatever face was measured, and the conduction offsets on 40, many of them derived from measured gaps. They were 0.91 and 0.93 eV off (root mean square). Half of the valence offsets were within 0.38 eV, but 19 missed by over 1 eV, and the worst by 3.9 eV. Sorted afterwards, those with a face that is said to be made neutral by a partly filled plane, or with a warning of a field, did no better than predicting no change, and those with a gap of over 6 eV were about 1.2 eV off. The work and the dipole are unchecked. About a fifth of the library was added after this comparison: most of its magnets, ordered alloys and semimetals, every crystal of over 24 atoms, and those with Pr, Nd or a noble gas.", "properties": {"valence offset": {"bar": "missed, with a mean error in a change of 0.92 eV, against a bar of 0.35 and 1.76 for predicting no change", "least_change_taken_as_resolved": "0.95 eV"}, "conduction offset": {"bar": "missed, with a mean error in a change of 0.70 eV, against a bar of 0.35 and 1.42 for predicting no change", "least_change_taken_as_resolved": "0.95 eV"}}}, "known_limit": "Our DFT code often warns that a k-mesh, which is shifted off Γ, lacks the crystal's symmetry. For 107 bulk crystals with that warning, the HSE06 gaps were within 0.1 eV of VASP's. Its effect on the slabs is untested.", "warnings": ["Nothing tests how far the two crystals would react in time, or whether this interface could be grown. Other faces, endings or oxygen contents can give very different values."], "substrate": {"formula": "SrMoO4", "space_group": "I4_1/a", "lattice_lengths_A": [5.392, 5.392, 11.893], "face": "(001)", "cells_in_the_ending": 1, "outer_planes_before_relaxing": "O₂, SrMo at 1.0 Å, O₂ at 2.0 Å, O₂ at 3.0 Å", "on_the_relaxed_bare_face": "each element's outermost atom lies at a depth of 0.0 Å for O, 1.0 Å for Sr and 1.0 Å for Mo", "hse06_gap_eV": 5.18, "r2scan_rvv10_gap_without_spin_orbit_coupling_eV": 4.1, "spin_orbit_coupling_included": true, "bare_ionisation_energy_eV": 8.21, "bare_electron_affinity_eV": 3.02}, "film": {"formula": "MgS", "space_group": "Fm-3m", "lattice_lengths_A": [5.18, 5.18, 5.18], "face": "(100)", "cells_in_the_ending": 1, "outer_planes_before_relaxing": "MgS, MgS at 2.6 Å", "on_the_relaxed_bare_face": "each element's outermost atom lies at a depth of 0.0 Å for S and 0.2 Å for Mg", "note": "The lattice lengths are the unstrained crystal's, and the bare levels the strained film's.", "hse06_gap_eV": 3.83, "r2scan_rvv10_gap_without_spin_orbit_coupling_eV": 3.46, "spin_orbit_coupling_included": false, "bare_ionisation_energy_eV": 5.92, "bare_electron_affinity_eV": 2.09}, "fit": "2 cells of MgS(100) on 1 of SrMoO₄(001), with [010] along [100], in 29.1 Å² and 70 atoms; the film is strained by +4.1% and +4.1% in the plane and −2.1% along its normal", "values": {"valence_offset_eV": 2.82, "conduction_offset_eV": 1.47, "work_of_separation_J_per_m2": 1.11, "shortest_distance_across_A": 2.06, "interface_dipole_eV": 0.53, "alignment": "staggered (type II), with the lower conduction edge in SrMoO₄ and the higher valence edge in MgS"}, "standard_errors": {}, "definitions": {"valence_offset_eV": "The film's valence edge less the substrate's.", "conduction_offset_eV": "The film's conduction edge less the substrate's.", "work_of_separation_J_per_m2": "The energy to part the interface into two relaxed slabs, with the film still strained.", "shortest_distance_across_A": "The shortest distance between an atom of the substrate and one of the film.", "interface_dipole_eV": "How far joining raises the film's levels against the substrate's, from where a common vacuum level puts them."}, "search": ["the learned potential PET-MAD, with D3's dispersion, relaxed 32 placings, and has a work of separation of 1.16 J/m² for this one", "SrMoO₄ ends, before relaxing and in one cell of its face, in O₂, SrMo at 1.0 Å, O₂ at 2.0 Å, O₂ at 3.0 Å", "MgS ends, before relaxing and in one cell of its face, in MgS, MgS at 2.6 Å"], "other_endings": [], "bonding": "shortest distance across 2.06 Å (Mg–O, the film's atom first); contacts within 1.17 times their covalent radii and 0.7 Å of both atoms' shortest: Mg–O 6.9 per nm² at 2.06 Å, S–Sr 6.9 per nm² at 3.32–3.33 Å", "structure": {"cell_A": [[5.392, 0.0, 0.0], [0.0, 5.392, 0.0], [0.0, 0.0, 50.4]], "symbols": "O O Sr Mo O O O O Sr Mo O O O O Sr Mo O O O O Sr Mo O O O O Sr Mo O O O O Sr Mo O O O O Sr Mo O O Mg S Mg S Mg S Mg S Mg S Mg S Mg S Mg S Mg S Mg S Mg S Mg S Mg S Mg S", "substrate_atoms": 42, "positions_from_the_learned_potential_A": [[0.83, 4.21, 6.74], [4.55, 1.18, 6.74], [2.69, 2.7, 7.71], [5.39, 0.0, 7.72], [4.1, 4.54, 8.64], [1.29, 0.85, 8.65], [1.27, 3.49, 9.66], [4.12, 1.9, 9.66], [2.69, 0.0, 10.63], [5.39, 2.7, 10.62], [4.63, 3.95, 11.61], [0.76, 1.44, 11.61], [3.46, 1.42, 12.63], [1.93, 3.97, 12.63], [5.39, 5.39, 13.61], [2.7, 2.7, 13.61], [1.42, 1.93, 14.59], [3.97, 3.46, 14.59], [3.97, 0.76, 15.61], [1.42, 4.63, 15.61], [5.39, 2.7, 16.59], [2.7, 5.39, 16.59], [1.93, 1.27, 17.57], [3.46, 4.12, 17.57], [0.76, 4.12, 18.58], [4.63, 1.27, 18.58], [2.7, 2.7, 19.56], [5.39, 5.39, 19.56], [4.12, 4.63, 20.54], [1.27, 0.76, 20.54], [1.26, 3.46, 21.59], [4.13, 1.94, 21.59], [2.69, 0.0, 22.51], [5.39, 2.7, 22.57], [4.6, 3.98, 23.53], [0.79, 1.42, 23.53], [3.55, 1.47, 24.51], [1.84, 3.92, 24.52], [5.39, 5.39, 25.51], [2.7, 2.7, 25.47], [1.53, 1.74, 26.41], [3.88, 3.63, 26.42], [1.37, 1.34, 43.49], [1.36, 4.03, 43.66], [1.37, 4.04, 41.1], [4.06, 4.03, 41.03], [1.36, 1.34, 38.52], [1.36, 4.04, 38.52], [1.36, 4.04, 35.98], [4.06, 4.04, 35.98], [1.36, 1.34, 33.45], [1.36, 4.04, 33.45], [1.34, 4.07, 30.87], [1.38, 1.37, 30.93], [1.4, 1.42, 28.43], [1.31, 4.14, 28.35], [4.06, 4.04, 43.49], [4.06, 1.34, 43.66], [4.06, 1.34, 41.1], [1.36, 1.34, 41.03], [4.06, 4.04, 38.52], [4.06, 1.34, 38.52], [4.06, 1.34, 35.98], [1.36, 1.34, 35.98], [4.06, 4.04, 33.45], [4.06, 1.34, 33.45], [4.08, 1.3, 30.87], [4.04, 4.0, 30.93], [4.01, 3.95, 28.43], [4.11, 1.23, 28.34]], "relaxed_positions_A": [[0.83, 4.21, 6.74], [4.55, 1.18, 6.74], [2.69, 2.7, 7.71], [5.39, 0.0, 7.72], [4.1, 4.54, 8.64], [1.29, 0.85, 8.65], [1.27, 3.49, 9.66], [4.12, 1.9, 9.66], [2.69, 0.0, 10.63], [5.39, 2.7, 10.62], [4.63, 3.95, 11.61], [0.76, 1.44, 11.61], [3.46, 1.42, 12.63], [1.93, 3.97, 12.63], [5.39, 5.39, 13.61], [2.7, 2.7, 13.61], [1.42, 1.93, 14.59], [3.97, 3.46, 14.59], [3.97, 0.76, 15.61], [1.42, 4.63, 15.61], [5.39, 2.7, 16.59], [2.7, 5.39, 16.59], [1.93, 1.27, 17.57], [3.46, 4.12, 17.57], [0.76, 4.12, 18.58], [4.63, 1.27, 18.58], [2.7, 2.7, 19.56], [5.39, 5.39, 19.56], [4.12, 4.63, 20.54], [1.27, 0.76, 20.54], [1.26, 3.45, 21.56], [4.13, 1.94, 21.56], [2.7, -0.0, 22.52], [5.39, 2.7, 22.55], [4.61, 3.98, 23.5], [0.78, 1.41, 23.5], [3.55, 1.49, 24.49], [1.85, 3.9, 24.49], [5.39, 5.39, 25.51], [2.7, 2.69, 25.47], [1.53, 1.74, 26.4], [3.88, 3.64, 26.4], [1.36, 1.34, 43.48], [1.36, 4.03, 43.66], [1.36, 4.04, 41.09], [4.05, 4.03, 41.02], [1.36, 1.34, 38.51], [1.36, 4.04, 38.51], [1.36, 4.04, 35.97], [4.05, 4.04, 35.97], [1.36, 1.34, 33.44], [1.36, 4.04, 33.44], [1.34, 4.08, 30.87], [1.37, 1.37, 30.91], [1.4, 1.41, 28.43], [1.3, 4.15, 28.3], [4.06, 4.04, 43.48], [4.05, 1.34, 43.66], [4.06, 1.34, 41.09], [1.36, 1.34, 41.02], [4.05, 4.04, 38.51], [4.05, 1.34, 38.51], [4.05, 1.34, 35.97], [1.36, 1.34, 35.97], [4.05, 4.04, 33.44], [4.05, 1.34, 33.44], [4.07, 1.3, 30.87], [4.04, 4.0, 30.91], [4.01, 3.96, 28.43], [4.11, 1.23, 28.3]], "largest_force_eV_per_A": 0.062}, "run_times": ["structure search with the learned potential PET-MAD and D3 (70 atoms): 146 s on 16 vCPUs (AMD EPYC).", "r²SCAN+rVV10 potentials and edges of a bulk crystal in our DFT code, 2 runs (2 to 12 atoms): 3 to 10 s each on 16 vCPUs (AMD EPYC, Intel Xeon).", "HSE06 band edges of a bulk crystal in our DFT code, 2 runs (2 to 12 atoms): 4 to 11 s each on 16 vCPUs (AMD EPYC).", "r²SCAN+rVV10 relaxation of a slab in our DFT code, 3 runs (28 to 70 atoms): 24 to 378 s each on 16 vCPUs (Intel Xeon).", "r²SCAN+rVV10 single point of a slab in our DFT code, 3 runs (28 to 70 atoms): 12 to 67 s each on 16 vCPUs (AMD EPYC, Intel Xeon)."]}